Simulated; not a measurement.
{"subject": "Diffusion of O along the coincidence interface of Rh(111) with two sheets of graphene", "series": ["Solutes and the host's own atoms diffusing along the coincidence interface of Rh(111) with two sheets of graphene, in which the moving element changes", "Diffusion of O along interfaces of Rh (fcc), in which the liner or cap changes"], "method": "Plane-wave PAW r²SCAN+rVV10, at a cutoff of 540 eV, with no spin–orbit coupling, zero-point energy, tunnelling or entropy. The periodic cell has 155 sites and one defect, 9.7 Å from its images. Its size is fixed, as are the atoms at its second interface, 15.8 Å away through the Rh and 6.4 Å on the other side. The sheets were kept from sliding as a whole. The perfect crystal's cell has 108 sites, and meshes that are about as dense. A learned potential proposed the defect's forms and the hops between them, some of several atoms at once, from 4.5 Å into the Rh, where heights are negative, to 1.0 Å beyond the interface. The guest wasn't tried on the sites of the C or inside that, where it may lie lower. An optimiser of ours then relaxed on r²SCAN+rVV10's forces the forms that might be lowest, and the forms and saddles of the lowest routes, aiming at 0.03 eV/Å, on 6 k-points and with a Gaussian smearing of 0.25 eV. Those runs had no spin. Hops in which atoms pass from site to site in a ring round the cell were left out. Each relaxed hop was traced from end to end, in steps that move no atom by more than about 1 Å, so a short one may have no points but its ends and its top. No frequencies were calculated. Each energy is a single point on 35 k-points, with a search for lower electronic states, extrapolated from a smearing of 0.15 eV. There the program solves a few k-points and interpolates to the rest, and the search's trials take a coarser mesh. The other methods are such single points on r²SCAN+rVV10's deciding structures, on 35 k-points, scaled to their own volume of Rh: rev-vdW-DF2 (510 eV, lengths × 1.0064) and RPBE+D4 (510 eV, lengths × 0.995). Lengths, charges and moments are r²SCAN+rVV10's. A route is a chain of hops that carries O on without end, at least partly along the named direction, and its migration barrier is its highest point over that defect's lowest form. Each activation energy counts from the lowest state in its own cell, so where the interface binds the mover it can have a higher one than the crystal and still carry more. An activation energy adds the cost of forming that defect from the lowest state of O in the same cell, with the host's atoms taken from or given to the perfect crystal. O was made to travel only as an interstitial.", "known_errors": "In random cases without a gap, a second search, twice as hard and on another potential, changed the easiest direction's value by 0.03 eV on average (2% of the mean value), and by over 0.1 eV in 4 of 32, and the other direction's by 0.02 eV on average (1% of the mean value), and by over 0.1 eV in 3 of 32. In tests, mostly of metals' grain boundaries, a new search in a cell of about twice the area changed the easiest direction's value by 0.15 eV on average (8% of the mean value), and by over 0.1 eV in 7 of 12, and the other direction's by 0.13 eV on average (6% of the mean value), and by over 0.1 eV in 3 of 11. One ordered boundary or interface at 0 K isn't a real one, which is more disordered and has many routes.", "lab_check": "This sort missed its lab check, of activation energies along wires' interfaces. Differences between liners or caps were off by 0.39 eV, or 128% of their measured size. Real liners and caps are often amorphous, and ours are crystals.", "clean_interface": {"method": "r²SCAN+rVV10", "surface_cells_of_wire_and_partner": [13, 16], "angle_between_their_shortest_lattice_vectors_deg": 13.9, "wire_strain_percent": 0, "partner_principal_strains_percent": [-1.6, -1.6], "wire_thickness_A": 15.8, "partner_thickness_A": 6.4, "wire_atoms_in_a_full_layer": 13, "wire_atoms_added_at_the_interface": 0, "wires_outer_layers": [{"atoms": 13, "spacing_from_the_partners_first_layer_A": 3.16}], "pairs_across_the_interface": {"Rh-C": {"shortest_A": 2.91}}, "work_of_separation_J_m2": 0.61, "work_of_parting_one_layer_within_the_wire_J_m2": 5.23, "found_by": "learned potentials' searches over translations and the number of the wire's atoms, with the lowest forms relaxed in r²SCAN+rVV10. The orientation and termination were chosen, and the interface was kept sharp."}, "doubts": ["Some of these results are doubtful; see the notes after them."], "in_the_perfect_crystal": [{"defect": "O on a site", "searched": {"PET-MAD": {"starts": 5, "forms": 1}, "r²SCAN+rVV10": {"forms": 1}}, "forms": [{"form": "A", "O": {"neighbours_A": {"Rh": [1.98, 1.98, 1.98]}, "next_atom_beyond_those_A": 2.88, "Voronoi_volume_A3": 12.8, "from_the_nearest_Rh_site_A": 1.01, "Bader_charge_e": -0.8}, "over_the_lowest_form_eV": {"r²SCAN+rVV10": 0.0}}], "lowest_form_over_the_lowest_state_of_O_here_eV": {"r²SCAN+rVV10": 0.31, "rev-vdW-DF2": 0.27, "RPBE+D4": 0.38}}, {"defect": "O as an interstitial", "searched": {"PET-MAD": {"starts": 23, "forms": 2, "paths": 8}, "r²SCAN+rVV10": {"forms": 2, "paths": 1}}, "forms": [{"form": "A", "O": {"neighbours_A": {"Rh": [1.9, 1.9, 1.9, 1.9]}, "next_atom_beyond_those_A": 3.15, "Voronoi_volume_A3": 10.1, "Bader_charge_e": -0.87}, "over_the_lowest_form_eV": {"r²SCAN+rVV10": 0.0}}, {"form": "B", "O": {"neighbours_A": {"Rh": [2.04, 2.04, 2.04, 2.04, 2.04, 2.04]}, "next_atom_beyond_those_A": 3.31, "Voronoi_volume_A3": 8.5, "Bader_charge_e": -0.92}, "over_the_lowest_form_eV": {"r²SCAN+rVV10": 0.97}}], "lowest_form_over_the_lowest_state_of_O_here_eV": {"r²SCAN+rVV10": 0.0, "rev-vdW-DF2": 0.0, "RPBE+D4": 0.0}, "main_hops": [{"hop": 1, "between_forms": ["A", "B"], "atoms_that_move_A": [["O", 1.64]], "O_at_the_top": {"neighbours_A": {"Rh": [1.87, 1.88, 1.88]}, "next_atom_beyond_those_A": 2.5, "Voronoi_volume_A3": 9.5, "Bader_charge_e": -0.89}, "top_over_its_two_ends_eV": {"r²SCAN+rVV10": [1.55, 0.58]}, "top_over_the_lowest_form_eV": {"r²SCAN+rVV10": 1.55}}], "lowest_route_in_any_direction": {"hops_in_a_repeat": 2, "repeat_A": 2.67, "highest_hop": 1, "migration_barrier_eV": {"r²SCAN+rVV10": 1.55, "rev-vdW-DF2": 1.42, "RPBE+D4": 1.44}}}], "at_the_interface": [{"defect": "O on a site", "searched": {"PET-MAD": {"starts": 26, "forms": 12}, "r²SCAN+rVV10": {"forms": 4}}, "forms": [{"form": "A", "O": {"height_A": -0.69, "neighbours_A": {"Rh": [1.88, 1.88]}, "next_atom_beyond_those_A": 2.57, "Voronoi_volume_A3": 16.5, "from_the_nearest_Rh_site_A": 1.68, "Bader_charge_e": -0.79}, "over_the_lowest_form_eV": {"r²SCAN+rVV10": 0.0}}, {"form": "B", "O": {"height_A": -0.73, "neighbours_A": {"Rh": [1.88, 1.88]}, "next_atom_beyond_those_A": 2.63, "Voronoi_volume_A3": 16.3, "from_the_nearest_Rh_site_A": 1.65, "Bader_charge_e": -0.79}, "over_the_lowest_form_eV": {"r²SCAN+rVV10": 0.09}}], "lowest_form_over_the_lowest_state_of_O_here_eV": {"r²SCAN+rVV10": 1.4, "rev-vdW-DF2": 1.31, "RPBE+D4": 1.57}}, {"defect": "O as an interstitial", "searched": {"PET-MAD": {"starts": 103, "forms": 24, "paths": 67}, "r²SCAN+rVV10": {"forms": 6, "paths": 5}}, "forms": [{"form": "A", "O": {"height_A": -0.47, "neighbours_A": {"Rh": [1.95, 1.96, 1.96]}, "next_atom_beyond_those_A": 2.46, "Voronoi_volume_A3": 12.6, "Bader_charge_e": -0.84}, "over_the_lowest_form_eV": {"r²SCAN+rVV10": 0.0}}, {"form": "B", "O": {"height_A": -0.49, "neighbours_A": {"Rh": [1.95, 1.95, 1.96]}, "next_atom_beyond_those_A": 2.49, "Voronoi_volume_A3": 12.4, "Bader_charge_e": -0.84}, "over_the_lowest_form_eV": {"r²SCAN+rVV10": 0.11}}, {"form": "C", "O": {"height_A": -0.49, "neighbours_A": {"Rh": [1.95, 1.96, 1.96]}, "next_atom_beyond_those_A": 2.46, "Voronoi_volume_A3": 12.5, "Bader_charge_e": -0.84}, "over_the_lowest_form_eV": {"r²SCAN+rVV10": 0.16}}, {"form": "D", "O": {"height_A": -0.5, "neighbours_A": {"Rh": [1.95, 1.95, 1.95]}, "next_atom_beyond_those_A": 2.73, "Voronoi_volume_A3": 12.3, "Bader_charge_e": -0.83}, "over_the_lowest_form_eV": {"r²SCAN+rVV10": 0.17}}, {"form": "E", "O": {"height_A": -0.51, "neighbours_A": {"Rh": [1.94, 1.95, 1.95]}, "next_atom_beyond_those_A": 2.48, "Voronoi_volume_A3": 12.5, "Bader_charge_e": -0.83}, "over_the_lowest_form_eV": {"r²SCAN+rVV10": 0.18}}, {"form": "F", "O": {"height_A": -0.52, "neighbours_A": {"Rh": [1.94, 1.95, 1.95]}, "next_atom_beyond_those_A": 2.55, "Voronoi_volume_A3": 12.3, "Bader_charge_e": -0.83}, "over_the_lowest_form_eV": {"r²SCAN+rVV10": 0.21}}], "lowest_form_over_the_lowest_state_of_O_here_eV": {"r²SCAN+rVV10": 0.0, "rev-vdW-DF2": 0.0, "RPBE+D4": 0.0}, "main_hops": [{"hop": 1, "between_forms": ["D", "C"], "atoms_that_move_A": [["O", 1.54]], "O_at_the_top": {"height_A": -0.39, "neighbours_A": {"Rh": [1.89, 1.89]}, "next_atom_beyond_those_A": 2.44, "Voronoi_volume_A3": 13.0, "Bader_charge_e": -0.82}, "top_over_its_two_ends_eV": {"r²SCAN+rVV10": [0.62, 0.63]}, "top_over_the_lowest_form_eV": {"r²SCAN+rVV10": 0.78}}, {"hop": 2, "between_forms": ["B", "F"], "atoms_that_move_A": [["O", 1.53]], "O_at_the_top": {"height_A": -0.4, "neighbours_A": {"Rh": [1.89, 1.89]}, "next_atom_beyond_those_A": 2.38, "Voronoi_volume_A3": 13.0, "Bader_charge_e": -0.82}, "top_over_its_two_ends_eV": {"r²SCAN+rVV10": [0.67, 0.58]}, "top_over_the_lowest_form_eV": {"r²SCAN+rVV10": 0.78}}, {"hop": 3, "between_forms": ["E", "B"], "atoms_that_move_A": [["O", 1.56]], "O_at_the_top": {"height_A": -0.4, "neighbours_A": {"Rh": [1.88, 1.89]}, "next_atom_beyond_those_A": 2.38, "Voronoi_volume_A3": 13.0, "Bader_charge_e": -0.82}, "top_over_its_two_ends_eV": {"r²SCAN+rVV10": [0.62, 0.68]}, "top_over_the_lowest_form_eV": {"r²SCAN+rVV10": 0.79}}, {"hop": 4, "between_forms": ["F", "C"], "atoms_that_move_A": [["O", 1.53]], "O_at_the_top": {"height_A": -0.4, "neighbours_A": {"Rh": [1.88, 1.89]}, "next_atom_beyond_those_A": 2.55, "Voronoi_volume_A3": 12.8, "Bader_charge_e": -0.82}, "top_over_its_two_ends_eV": {"r²SCAN+rVV10": [0.61, 0.66]}, "top_over_the_lowest_form_eV": {"r²SCAN+rVV10": 0.82}}], "lowest_route_along_[-101]": {"hops_in_a_repeat": 10, "repeat_A": {"[-101]": 9.37, "[1-21]": 2.32}, "highest_hop": 4, "migration_barrier_eV": {"r²SCAN+rVV10": 0.82, "rev-vdW-DF2": 0.73, "RPBE+D4": 0.86}}, "lowest_route_along_[1-21]": {"hops_in_a_repeat": 10, "repeat_A": {"[-101]": 9.37, "[1-21]": 2.32}, "highest_hop": 4, "migration_barrier_eV": {"r²SCAN+rVV10": 0.82, "rev-vdW-DF2": 0.73, "RPBE+D4": 0.86}}}], "result": {"in the perfect crystal": {"carried_in_r²SCAN+rVV10_by": "O as an interstitial", "activation_energy_eV": {"r²SCAN+rVV10": 1.55, "rev-vdW-DF2": 1.42, "RPBE+D4": 1.44}}, "along [-101]": {"carried_in_r²SCAN+rVV10_by": "O as an interstitial", "activation_energy_eV": {"r²SCAN+rVV10": 0.82, "rev-vdW-DF2": 0.73, "RPBE+D4": 0.86}}, "along [1-21]": {"carried_in_r²SCAN+rVV10_by": "O as an interstitial", "activation_energy_eV": {"r²SCAN+rVV10": 0.82, "rev-vdW-DF2": 0.73, "RPBE+D4": 0.86}}, "segregation_energy_eV_negative_if_bound": {"r²SCAN+rVV10": -3.02, "rev-vdW-DF2": -2.97, "RPBE+D4": -3.36}, "easiest_top_over_the_lowest_state_in_the_perfect_crystal_eV": {"r²SCAN+rVV10": -2.2, "rev-vdW-DF2": -2.24, "RPBE+D4": -2.5}, "easiest_direction_less_the_perfect_crystal_eV": {"r²SCAN+rVV10": -0.73, "rev-vdW-DF2": -0.69, "RPBE+D4": -0.58}, "agreement": "The methods agree on the sign. In r²SCAN+rVV10, rev-vdW-DF2 and RPBE+D4 the activation energy is lower along the interface. They span 0.15 eV, or 21% of the largest.", "with_the_segregation_energy_counted": {"about": "That difference plus the segregation energy is the change in the activation energy of the flux of O, while it's dilute and in equilibrium with the perfect crystal. A strongly bound one soon fills its sites, and then gains less.", "easiest_direction_less_the_perfect_crystal_eV": {"r²SCAN+rVV10": -3.75, "rev-vdW-DF2": -3.67, "RPBE+D4": -3.94}, "agreement": "The methods agree on the sign. In r²SCAN+rVV10, rev-vdW-DF2 and RPBE+D4 that flux has a lower activation energy along the interface. They span 0.27 eV, or 7% of the largest."}, "log10_rates": {"about": "The common logarithm of (kT/h) exp(−E/kT), per second, with that activation energy as E. The prefactor is assumed, and entropies and correlation are left out, so it may be off by a few powers of ten.", "at_100_C": {"easiest direction": {"r²SCAN+rVV10": 1.8, "rev-vdW-DF2": 3.0, "RPBE+D4": 1.3, "spread": 1.7}, "perfect crystal": {"r²SCAN+rVV10": -8.0, "rev-vdW-DF2": -6.3, "RPBE+D4": -6.6, "spread": 1.7}}, "at_400_C": {"easiest direction": {"r²SCAN+rVV10": 7.0, "rev-vdW-DF2": 7.7, "RPBE+D4": 6.7, "spread": 1.0}, "perfect crystal": {"r²SCAN+rVV10": 1.5, "rev-vdW-DF2": 2.5, "RPBE+D4": 2.4, "spread": 1.0}}}}, "structures": {"of": "O as an interstitial, at the interface, relaxed in r²SCAN+rVV10", "cell_A": [[9.3746, 2.3196, 0.0], [-6.6962, 6.9589, 0.0], [0.0, 0.0, 22.1977]], "interface_at_z_A": 11.1, "symbols": "Rh Rh Rh Rh Rh Rh Rh Rh Rh Rh Rh Rh Rh C C C C C C C C C C C C C C C C C C C C C C C C C C C C C C C C Rh Rh Rh Rh Rh Rh Rh Rh Rh Rh Rh Rh Rh Rh Rh Rh Rh Rh Rh Rh Rh Rh Rh Rh Rh Rh Rh Rh Rh Rh Rh Rh Rh Rh Rh Rh Rh Rh Rh Rh Rh Rh Rh Rh Rh Rh Rh Rh Rh Rh Rh Rh Rh Rh Rh Rh Rh Rh Rh Rh Rh Rh Rh Rh Rh Rh Rh Rh Rh Rh Rh Rh Rh Rh Rh Rh Rh Rh C C C C C C C C C C C C C C C C C C C C C C C C C C C C C C C C O", "lowest_form_A": [[9.03, 2.5, 18.63], [-1.7, 2.51, 18.7], [-3.03, 4.83, 18.7], [-4.35, 7.18, 18.63], [0.97, 2.53, 18.63], [-0.33, 4.84, 18.62], [-1.7, 7.15, 18.62], [3.67, 2.55, 18.7], [2.35, 4.85, 18.7], [0.98, 7.18, 18.62], [6.33, 2.54, 18.7], [5.01, 4.84, 18.72], [3.69, 7.16, 18.7], [2.35, 0.58, 16.37], [3.34, 1.57, 16.11], [-2.7, 5.8, 16.1], [-1.7, 6.78, 16.35], [4.68, 1.19, 16.09], [5.68, 2.14, 15.91], [-1.03, 4.07, 16.09], [-0.01, 5.02, 16.35], [-0.35, 6.39, 16.39], [0.67, 7.37, 16.35], [7.01, 1.77, 16.1], [8.01, 2.73, 16.09], [0.66, 2.35, 16.37], [1.67, 3.3, 16.09], [1.34, 4.65, 16.1], [2.34, 5.62, 15.91], [2.01, 6.96, 16.09], [3.01, 7.92, 16.11], [9.35, 2.32, 16.37], [0.99, 0.98, 16.42], [3.0, 2.91, 15.91], [4.0, 3.87, 15.66], [3.66, 5.23, 15.66], [4.67, 6.2, 15.66], [4.34, 7.55, 15.91], [-4.03, 6.18, 16.09], [5.35, 3.48, 15.66], [6.36, 4.46, 15.66], [-3.36, 3.5, 15.66], [-2.36, 4.46, 15.91], [7.68, 4.08, 15.91], [-0.7, 2.72, 16.11], [-5.71, 6.4, 20.84], [-0.34, 1.75, 20.84], [-1.68, 4.08, 20.83], [-3.03, 6.4, 20.82], [2.33, 1.75, 20.84], [0.98, 4.06, 20.82], [-0.35, 6.39, 20.82], [5.01, 1.74, 20.83], [3.66, 4.06, 20.84], [2.32, 6.4, 20.83], [1.0, 8.71, 20.82], [6.36, 4.07, 20.84], [5.01, 6.4, 20.84], [-4.36, 5.62, 0.8], [0.99, 0.98, 0.8], [-0.35, 3.3, 0.8], [-1.69, 5.62, 0.79], [3.67, 0.98, 0.8], [2.33, 3.3, 0.8], [0.99, 5.62, 0.79], [-0.35, 7.94, 0.79], [5.01, 3.3, 0.8], [3.67, 5.62, 0.8], [2.33, 7.93, 0.8], [7.68, 3.3, 0.8], [-3.03, 3.3, 0.8], [-3.03, 4.85, 2.99], [-4.36, 7.16, 2.99], [0.99, 2.53, 2.99], [-0.35, 4.84, 2.99], [-1.69, 7.17, 2.99], [3.67, 2.53, 2.99], [2.33, 4.84, 2.99], [0.99, 7.16, 2.99], [6.35, 2.52, 2.99], [5.01, 4.84, 2.98], [3.67, 7.16, 2.99], [9.02, 2.52, 2.99], [-1.69, 2.52, 2.99], [-1.69, 4.07, 5.18], [-3.03, 6.4, 5.18], [2.32, 1.76, 5.16], [0.99, 4.07, 5.18], [-0.35, 6.39, 5.18], [5.0, 1.76, 5.19], [3.67, 4.08, 5.18], [2.34, 6.4, 5.18], [0.99, 8.71, 5.18], [6.34, 4.07, 5.18], [5.01, 6.39, 5.18], [-5.69, 6.4, 5.16], [-0.35, 1.74, 5.16], [-0.35, 3.3, 7.35], [-1.69, 5.62, 7.33], [3.67, 0.97, 7.35], [2.33, 3.3, 7.34], [0.99, 5.62, 7.33], [-0.35, 7.94, 7.33], [5.01, 3.3, 7.35], [3.67, 5.62, 7.35], [2.32, 7.94, 7.35], [7.69, 3.3, 7.34], [-3.03, 3.3, 7.35], [-4.37, 5.62, 7.34], [0.99, 0.98, 7.33], [0.98, 2.52, 9.49], [-0.34, 4.77, 9.54], [-1.76, 7.19, 9.54], [3.67, 2.51, 9.5], [2.37, 4.82, 9.5], [1.05, 7.21, 9.54], [6.35, 2.57, 9.5], [5.01, 4.84, 9.52], [3.65, 7.17, 9.5], [9.03, 2.52, 9.49], [-1.68, 2.53, 9.5], [-3.08, 4.82, 9.5], [-4.37, 7.17, 9.49], [2.33, 0.58, 12.74], [-3.03, 7.16, 12.84], [-2.7, 5.8, 12.85], [-1.36, 5.41, 12.99], [4.67, 1.17, 12.86], [-0.69, 7.74, 12.99], [-1.03, 4.07, 12.85], [0.31, 3.68, 12.84], [-0.36, 6.38, 13.09], [0.99, 6.0, 12.99], [7.01, 1.74, 12.85], [1.65, 8.32, 12.84], [0.65, 2.33, 12.74], [1.99, 1.94, 12.72], [1.32, 4.65, 12.85], [2.65, 4.26, 12.66], [1.99, 6.96, 12.86], [3.32, 6.58, 12.67], [9.35, 2.32, 12.74], [-5.38, 6.58, 12.72], [2.99, 2.9, 12.66], [4.33, 2.51, 12.67], [3.66, 5.23, 12.58], [5.0, 4.84, 12.5], [-5.04, 5.23, 12.65], [-3.7, 4.84, 12.66], [5.34, 3.48, 12.58], [6.68, 3.09, 12.66], [-3.36, 3.49, 12.58], [-2.02, 3.1, 12.67], [-1.69, 1.74, 12.65], [-0.36, 1.36, 12.72], [-0.35, 6.39, 10.63]], "top_of_the_easiest_route_A": [[9.03, 2.5, 18.63], [-1.7, 2.51, 18.7], [-3.03, 4.83, 18.7], [-4.35, 7.18, 18.63], [0.97, 2.53, 18.63], [-0.33, 4.84, 18.62], [-1.7, 7.15, 18.62], [3.67, 2.55, 18.7], [2.35, 4.85, 18.7], [0.98, 7.18, 18.62], [6.33, 2.54, 18.7], [5.01, 4.84, 18.72], [3.69, 7.16, 18.7], [2.35, 0.58, 16.37], [3.34, 1.57, 16.11], [-2.7, 5.8, 16.1], [-1.7, 6.78, 16.35], [4.68, 1.19, 16.09], [5.68, 2.14, 15.91], [-1.03, 4.07, 16.09], [-0.01, 5.02, 16.35], [-0.35, 6.39, 16.39], [0.67, 7.37, 16.35], [7.01, 1.77, 16.1], [8.01, 2.73, 16.09], [0.66, 2.35, 16.37], [1.67, 3.3, 16.09], [1.34, 4.65, 16.1], [2.34, 5.62, 15.91], [2.01, 6.96, 16.09], [3.01, 7.92, 16.11], [9.35, 2.32, 16.37], [0.99, 0.98, 16.42], [3.0, 2.91, 15.91], [4.0, 3.87, 15.66], [3.66, 5.23, 15.66], [4.67, 6.2, 15.66], [4.34, 7.55, 15.91], [-4.03, 6.18, 16.09], [5.35, 3.48, 15.66], [6.36, 4.46, 15.66], [-3.36, 3.5, 15.66], [-2.36, 4.46, 15.91], [7.68, 4.08, 15.91], [-0.7, 2.72, 16.11], [-5.7, 6.4, 20.84], [-0.34, 1.75, 20.84], [-1.67, 4.08, 20.82], [-3.03, 6.4, 20.82], [2.33, 1.75, 20.84], [0.99, 4.06, 20.82], [-0.34, 6.39, 20.82], [5.01, 1.74, 20.83], [3.66, 4.07, 20.83], [2.32, 6.4, 20.82], [1.01, 8.72, 20.82], [6.36, 4.07, 20.84], [5.01, 6.41, 20.83], [-4.36, 5.62, 0.79], [1.0, 0.98, 0.8], [-0.34, 3.31, 0.79], [-1.68, 5.62, 0.78], [3.68, 0.98, 0.79], [2.34, 3.3, 0.79], [1.0, 5.62, 0.78], [-0.34, 7.94, 0.78], [5.02, 3.3, 0.79], [3.68, 5.62, 0.79], [2.33, 7.93, 0.79], [7.69, 3.3, 0.8], [-3.02, 3.3, 0.79], [-3.01, 4.86, 2.98], [-4.36, 7.17, 2.98], [1.0, 2.53, 2.98], [-0.34, 4.85, 2.97], [-1.68, 7.17, 2.98], [3.68, 2.53, 2.98], [2.33, 4.85, 2.98], [1.0, 7.17, 2.98], [6.36, 2.53, 2.98], [5.02, 4.85, 2.97], [3.68, 7.17, 2.98], [9.04, 2.53, 2.98], [-1.67, 2.53, 2.98], [-1.69, 4.08, 5.16], [-3.02, 6.4, 5.17], [2.35, 1.76, 5.17], [1.01, 4.08, 5.17], [-0.34, 6.4, 5.17], [5.02, 1.76, 5.17], [3.7, 4.09, 5.15], [2.34, 6.4, 5.17], [1.0, 8.71, 5.17], [6.36, 4.08, 5.16], [5.01, 6.41, 5.15], [-5.7, 6.4, 5.18], [-0.34, 1.76, 5.16], [-0.34, 3.31, 7.29], [-1.67, 5.62, 7.34], [3.68, 0.98, 7.33], [2.35, 3.31, 7.32], [1.0, 5.62, 7.34], [-0.34, 7.94, 7.33], [5.02, 3.31, 7.33], [3.68, 5.62, 7.32], [2.34, 7.95, 7.35], [7.7, 3.31, 7.32], [-3.02, 3.31, 7.32], [-4.36, 5.62, 7.33], [1.01, 0.99, 7.32], [1.1, 2.51, 9.47], [-0.34, 4.87, 9.49], [-1.67, 7.16, 9.48], [3.69, 2.53, 9.48], [2.35, 4.86, 9.48], [1.0, 7.16, 9.48], [6.35, 2.5, 9.48], [5.02, 4.85, 9.49], [3.68, 7.16, 9.49], [9.05, 2.5, 9.49], [-1.76, 2.5, 9.47], [-3.03, 4.86, 9.48], [-4.32, 7.14, 9.48], [2.34, 0.6, 12.83], [-3.02, 7.17, 12.78], [-2.68, 5.82, 12.78], [-1.34, 5.43, 12.88], [4.68, 1.18, 12.75], [-0.67, 7.75, 12.8], [-1.01, 4.08, 12.95], [0.34, 3.69, 13.01], [-0.34, 6.4, 12.88], [1.0, 6.01, 12.84], [7.03, 1.76, 12.8], [1.67, 8.33, 12.83], [0.67, 2.34, 13.04], [2.0, 1.95, 12.9], [1.34, 4.66, 12.86], [2.67, 4.27, 12.69], [2.0, 6.98, 12.76], [3.34, 6.59, 12.64], [9.37, 2.34, 12.9], [-5.36, 6.59, 12.82], [3.0, 2.92, 12.72], [4.35, 2.53, 12.65], [3.68, 5.24, 12.57], [5.02, 4.85, 12.54], [-5.03, 5.24, 12.67], [-3.68, 4.85, 12.67], [5.36, 3.5, 12.61], [6.7, 3.11, 12.74], [-3.34, 3.5, 12.65], [-2.01, 3.11, 12.84], [-1.68, 1.76, 12.89], [-0.34, 1.37, 13.01], [-0.33, 2.52, 10.7]]}, "notes_on_the_results": {"doubts": ["For O on a site, at the interface: in RPBE+D4, the program warns that its dispersion energy in the cell without the defect may not compare with other structures'.", "For O on a site, at the interface: in RPBE+D4, the program warns that its dispersion energy at its lowest form may not compare with other structures'.", "For O as an interstitial, at the interface: in RPBE+D4, the program warns that its dispersion energy in the cell without the defect may not compare with other structures'.", "For O as an interstitial, at the interface: in RPBE+D4, the program warns that its dispersion energy at its lowest form may not compare with other structures'.", "For O as an interstitial, at the interface: in RPBE+D4, the program warns that its dispersion energy at its highest point along [-101] may not compare with other structures'.", "For O as an interstitial, at the interface: in RPBE+D4, the program warns that its dispersion energy at its highest point along [1-21] may not compare with other structures'."]}, "run_times": ["r²SCAN+rVV10 stresses of the perfect crystal, for its lattice, in the DFT code (1 atoms): 10 s on 16 vCPUs (AMD EPYC).", "search for forms and paths on the learned potential PET-MAD, 12 runs (108 to 156 atoms): 1 to 328 s each on 8 vCPUs (AMD EPYC, AMD EPYC 9755, Intel Xeon).", "search for forms and paths on the learned potential PET-MAD, 2 runs (155 to 156 atoms): 24 to 1,267 s each on 16 vCPUs (AMD EPYC 9755, Intel Xeon).", "r²SCAN+rVV10 relaxations of forms, paths and saddles in the DFT code, 15 runs (108 to 156 atoms): 298 to 8,977 s each on 8 vCPUs (AMD EPYC, Intel Xeon).", "force constants on the learned potential PET-MAD, from which DFT's optimiser starts, 2 runs (155 atoms): 57 to 63 s each on 8 vCPUs (AMD EPYC 9755).", "r²SCAN+rVV10 relaxations of forms, paths and saddles in the DFT code, 2 runs (155 atoms): 22 to 24 s each on one H100.", "r²SCAN+rVV10 single point, with a search for lower electronic states, in the DFT code, 17 runs (108 to 156 atoms): 40 to 135 s each on one H100.", "rev-vdW-DF2 stresses of the perfect crystal, for its lattice, in the DFT code (1 atoms): 8 s on 16 vCPUs (AMD EPYC).", "rev-vdW-DF2 single point, with a search for lower electronic states, in the DFT code, 9 runs (108 to 156 atoms): 25 to 41 s each on one H100.", "RPBE+D4 stresses of the perfect crystal, for its lattice, in the DFT code (1 atoms): 10 s on 16 vCPUs (AMD EPYC).", "RPBE+D4 single point, with a search for lower electronic states, in the DFT code, 8 runs (108 to 156 atoms): 23 to 38 s each on one H100.", "rev-vdW-DF2 single point, with a search for lower electronic states, in the DFT code (155 atoms): 938 s on 16 vCPUs (Intel Xeon).", "RPBE+D4 single point, with a search for lower electronic states, in the DFT code, 2 runs (108 to 155 atoms): 284 to 439 s each on 16 vCPUs (AMD EPYC).", "r²SCAN+rVV10 single point, with a search for lower electronic states, in the DFT code (108 atoms): 465 s on 16 vCPUs (AMD EPYC)."]}